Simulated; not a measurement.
{"formula": "BaPd4Al8", "space_group": "I4/mmm", "property": "plasma frequency and Fermi velocity", "method": {"name": "r²SCAN", "program": "The DFT code and BoltzTraP2 26.3.1", "known_error": "In our tests on 28 metals, its plasma frequencies missed the measured ones by 13% in the median and were mostly too high, most of all in the magnets Fe and FeSn, at 1.7 and 2.6 times the measured."}, "notes": ["BoltzTraP2 interpolated the bands from 120 irreducible k-points. The sums over the Fermi surface are at 300 K, without spin–orbit coupling. The plasma frequency is Drude's, unscreened. All electrons are taken to have one mean free path λ, which isn't calculated. Correlations that make electrons heavier are left out."], "structure": {"cell": {"a": 9.026, "c": 5.421}, "sites": [["Ba", "2a", 0, 0, 0], ["Pd", "8f", 0.25, 0.25, 0.25], ["Al", "8i", 0.3526, 0, 0], ["Al", "8j", 0.2693, 0.5, 0]], "relaxed_in": "r²SCAN", "starting_structure": "a guess, made by putting other elements into a known structure and scaling its cell"}, "values": {"plasma_frequency_eV": 4.21, "rms_fermi_velocity_1e5_m_per_s": 6.83, "resistivity_times_mean_free_path_1e-16_ohm_m2": 20.6, "lowest_plasma_frequency_eV": 3.62, "highest_plasma_frequency_eV": 4.47, "resistivity_times_mean_free_path_along_best_axis_1e-16_ohm_m2": 18.9, "resistivity_times_mean_free_path_along_worst_axis_1e-16_ohm_m2": 25.2}, "ground_state": {"method": "r²SCAN", "program": "dft", "energy_above_hull_meV_per_atom": 87, "magnetic_order": "none"}, "notes_on_the_results": {"notes": ["The plasma frequency is 4.47 eV in the ab plane and 3.62 along c, with a root mean square of 4.21. On their own k-mesh, these sums have 0.25 states per eV and atom at the Fermi level.", "The resistivity times λ is 18.9 × 10⁻¹⁶ Ω m² in the ab plane and 25.2 along c, with a harmonic mean of 20.6."]}, "run_times": {"this_property": ["r²SCAN single point with band energies (13 atoms, 180 k-points, bands at 42 k-points): 14 s on 4 vCPUs (AMD EPYC).", "r²SCAN single point with band energies, 2 runs (13 atoms, 180 k-points): 9 s (bands at 120 k-points) and 20 s (bands at 320 k-points) on 16 vCPUs (AMD EPYC).", "BoltzTraP2, band interpolation and Boltzmann transport, 2 runs (13 atoms): 4 s (5 bands, 42 irreducible k-points) and 5 s (6 bands, 120 irreducible k-points) on 4 vCPUs (AMD EPYC).", "Together these used 9.3 vCPU-minutes."]}}